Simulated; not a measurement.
{"reaction": "Cu(hfac) + SiH2Cl2 → CuH(SiHCl2)(hfac)", "what": "Oxidative addition in the gas: the metal inserts into the Si–H bond of SiH2Cl2.", "abbreviations": {"hfac": "hexafluoroacetylacetonate, C5HO2F6"}, "about": "One reaction of two uncharged molecules in the gas. The first is a precursor for atomic layer or chemical vapour deposition, a fragment of one or the product of its earlier exchanges, and the other a co-reactant, etchant, by-product or radical that it may meet. Such reactions run where doses overlap, and are only analogues of those on a surface. The reaction was listed by rule, so the same pair may react faster in another way, and its molecules may never have been made. Each is taken as a monomer, though some, such as BH3 and many of Al's, dimerise. Formulas show which atoms are joined, and no multiple bonds.", "method": {"program": "PySCF 2.15.1, in Gaussian basis sets with density fitting. Elements beyond Kr have scalar-relativistic core potentials, and lighter ones no relativity.", "search": "The learned potential OrbMol-v2 searched each molecule's shapes, conformers and spins. It sought the path from random guesses with the bonds half made, and by drawing the free molecules together, and followed each saddle down on both sides. Isomers of one complex are taken to interconvert freely.", "structures": "The lowest few forms of each molecule and the lowest path's saddles were relaxed in ωB97X-D3(BJ), in def2-TZVP with def2-SVP on C and H. So were that path's intermediates, and the reactants' complex and the deepest one where the potential binds them by over 34 kJ/mol, in one whole spin. That functional also gave the harmonic vibrations (by finite differences), the dipoles, the Mayer bond orders and the Hirshfeld charges, whose free atoms are spherical, spin-restricted Hartree–Fock ones.", "energies": "Single points on those structures in def2-TZVPD, with no counterpoise correction. ωB97M-V is the main method, and each molecule has the spin that is lowest in it. Open shells are unrestricted, and so is a singlet saddle, pair's complex or molecule with a partly filled d shell, where ωB97X-D3(BJ) finds that lower. Those states were tested for stability only in that functional, from which the others start. The d⁰ molecules of Cr, Ru and Os were tested too, unless a doubt says otherwise, but are taken as open shells only where all four functionals prefer that by 8 kJ/mol or more, since exact exchange favours it. Other singlet molecules are restricted and untested. r²SCAN has no exact exchange, and usually puts barriers too low. Spin–orbit coupling is left out, but for the levels of free O, OH and halogen atoms, which are from separate first-order PBE0 runs in our DFT code.", "thermal_terms": "Ideal gases at 1 bar, of rigid rotors with unscaled harmonic vibrations, each in one conformer. The entropy of modes under about 100 cm⁻¹ is damped by Grimme's formula. All the methods share these terms."}, "known_errors": ["Against measurements on small molecules, ωB97M-V missed three of our five marks. Its reaction enthalpies are off by 7 kJ/mol on average (8%) in 27 cases with no transition metal, which passed, and by 20 (24%) in 14 with one, which missed. Its 16 rates of abstraction are off threefold on average, which passed. Its 12 other rates are off twentyfold, and their changes between like cases by 106%, which missed. The worst are its only two of transition metals: Ti(NMe2)4 with NH3 is ten million times too slow, for no known reason, and Fe(CO)4 with H2, which changes spin, 20,000 times too fast. Its 20 activation energies are off by 7 kJ/mol (42%), which missed. In that order CCSD(T), which lacks that Ti case, is off by 6%, 16%, elevenfold, eightfold and 21%. Four more cases have no calculated rate. Nearly all the rates are of silanes and germanes, and none is of Mo, W, Ru, Rh or Ir, nor of an exchange between centres, a silylation, an addition to an oxo or a transfer of O.", "In 47 random cases with a rate, most of them small, a separate search from other random starts gave one over ten times higher in 1 (2%), by 300,000 times, and over ten times lower in 2.", "DFT refines only the potential's lowest saddle for a stage, unless that fails. "], "caution": "Some of these results are doubtful; see the notes after them.", "molecules": {"Cu(hfac)": {"spin": "singlet", "charges_e": ["Cu +0.47"], "dipole_D": 3.05, "symmetry_number": 2}, "SiH2Cl2": {"spin": "singlet", "reacting_bonds": ["Si–H 1.47 Å, order 0.94"], "charges_e": ["Si +0.35"], "dipole_D": 1.23, "symmetry_number": 2}, "CuH(SiHCl2)(hfac)": {"spin": "triplet", "reacting_bonds": ["Cu–Si 3.51 Å, order 0.00", "Cu–H 1.51 Å, order 0.91"], "charges_e": ["Cu +0.48"], "dipole_D": 1.6, "symmetry_number": 1}}, "the_parted_bond_in_the_product": "Si–H 4.57 Å, order 0.00", "reaction_enthalpy_at_298_K_kJ_mol": {"ωB97M-V": 202.0, "PW6B95-D3(BJ)": 188.5, "PBE0-D3(BJ)": 175.4, "r²SCAN-D4": 140.1, "range": "61.9 kJ/mol, 35% of their mean size", "signs": "agree"}, "of_which_zero_point_kJ_mol": -4.2, "reaction_entropy_at_298_K_J_mol_K": -145.3, "ωB97M-V_reaction_free_energy_at_1_bar_kJ_mol": {"100 °C": 257.5, "200 °C": 273.7, "300 °C": 289.8, "400 °C": 305.8}, "paths": [{"whole_spin": "singlet", "tries": 288, "path": "None was found, which doesn't show that the reaction is slow.", "lowest_complexes_found": [{"what": "the reactants' complex", "enthalpy_over_the_free_reactants_at_298_K_kJ_mol": {"ωB97M-V": -67.4, "PW6B95-D3(BJ)": -70.0, "PBE0-D3(BJ)": -71.5, "r²SCAN-D4": -84.5, "range": "17.1 kJ/mol, 23% of their mean size", "signs": "agree"}, "entropy_at_298_K_J_mol_K": -157.4, "parting": ["Si–H 1.47 Å, order 0.95"], "forming": ["Cu–Si 3.07 Å, order 0.06", "Cu–H 3.24 Å, order 0.00"], "other_bonds_between_the_two": ["Cu–Cl 2.24 Å, order 0.49"], "charge_on_the_first_reactants_atoms_e": -0.12}]}, {"whole_spin": "triplet", "tries": 288, "path": "The lowest found, which DFT didn't confirm whole, so it has no rate. A lower one may exist.", "stages": [{"no_way_in": "The potential has a fall into an intermediate with both the old and the new bonds, but in ωB97X-D3(BJ) that starts 280 kJ/mol above the free reactants in their lowest states, so it says nothing of their barrier."}, {"no_saddle_in_DFT": "The potential has one between an intermediate with both the old and the new bonds and the product. DFT converged no saddle from it.", "electronic_energy_of_the_potentials_saddle_over_the_free_reactants_kJ_mol": {"ωB97M-V": 223.3, "PW6B95-D3(BJ)": 200.3, "PBE0-D3(BJ)": 182.9, "r²SCAN-D4": 140.6, "range": "82.7 kJ/mol, 44% of their mean size", "signs": "agree"}}]}], "doubts": ["Some of these results are doubtful; see the notes after them."], "notes_on_the_results": {"caution": ["No singlet minimum was found for CuH(SiHCl2)(hfac). In ωB97X-D3(BJ) every such start rearranged, the best to a form at least 279 kJ/mol lower, in which a new Si–H bond has formed. So the values below are for a high-lying triplet, and not for what the pair would really form."], "doubts": ["In ωB97X-D3(BJ) CuH(SiHCl2)(hfac) has a singlet form at least 279 kJ/mol lower, in which a new Si–H bond has formed, so it may not last."]}, "run_times": ["search over shapes, conformers and spins, with the learned potential OrbMol-v2, 3 runs (5 to 20 atoms): 13 to 196 s each on 4 vCPUs (AMD EPYC, Intel Xeon).", "ωB97X-D3(BJ) relaxations and vibrations, and single points in four functionals, in PySCF (15 atoms): 1,725 s on 16 vCPUs (AMD EPYC).", "ωB97X-D3(BJ) relaxations and vibrations, and single points in four functionals, in PySCF (5 atoms): 66 s on 4 vCPUs (AMD EPYC).", "ωB97X-D3(BJ) relaxations and vibrations, and single points in four functionals, in PySCF (20 atoms): 15,353 s on 32 vCPUs (AMD EPYC).", "search for a reaction's path, with the learned potential OrbMol-v2, 4 runs (20 atoms): 737 to 1,327 s each on 16 vCPUs (AMD EPYC).", "ωB97X-D3(BJ) relaxation of a complex, its vibrations, and single points in four functionals, in PySCF (20 atoms): 3,162 s on 32 vCPUs (AMD EPYC).", "ωB97X-D3(BJ) single points along a path, in PySCF (20 atoms): 5,488 s on 32 vCPUs (AMD EPYC).", "ωB97X-D3(BJ) saddle search and vibrations, and single points in four functionals, in PySCF (20 atoms): 15,701 s on 32 vCPUs (AMD EPYC)."]}